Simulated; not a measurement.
{"formula": "Cu8SnS8", "space_group": "P-4m2", "property": "plasma frequency and Fermi velocity", "method": {"name": "r²SCAN", "program": "The DFT code and BoltzTraP2 26.3.1", "known_error": "In our tests on 28 metals, its plasma frequencies missed the measured ones by 13% in the median and were mostly too high, most of all in the magnets Fe and FeSn, at 1.7 and 2.6 times the measured."}, "notes": ["BoltzTraP2 interpolated the bands from 184 irreducible k-points. The sums over the Fermi surface are at 300 K, without spin–orbit coupling. The plasma frequency is Drude's, unscreened. All electrons are taken to have one mean free path λ, which isn't calculated. Correlations that make electrons heavier are left out."], "values": {"plasma_frequency_eV": 2.78, "rms_fermi_velocity_1e5_m_per_s": 2.78, "resistivity_times_mean_free_path_1e-16_ohm_m2": 19.7, "lowest_plasma_frequency_eV": 2.46, "highest_plasma_frequency_eV": 2.93, "resistivity_times_mean_free_path_along_best_axis_1e-16_ohm_m2": 18.2, "resistivity_times_mean_free_path_along_worst_axis_1e-16_ohm_m2": 23.5}, "structure": {"cell": {"a": 7.514, "c": 5.329}, "sites": [["Cu", "1a", 0, 0, 0], ["Cu", "1d", 0, 0, 0.5], ["Cu", "2g", 0, 0.5, 0.4959], ["Cu", "4h", 0.2476, 0.2476, 0], ["Sn", "1c", 0.5, 0.5, 0.5], ["S", "4j", 0.2524, 0, 0.7463], ["S", "4k", 0.2355, 0.5, 0.7638]], "relaxed_in": "r²SCAN", "starting_structure": "a guess, made by putting other elements into another crystal's structure, and relaxing or resizing it with learned potentials"}, "ground_state": {"method": "r²SCAN", "program": "dft", "energy_above_hull_meV_per_atom": 4, "magnetic_order": "none"}, "notes_on_the_results": {"notes": ["The plasma frequency is 2.93 eV in the ab plane and 2.46 along c, with a root mean square of 2.78. On their own k-mesh, these sums have 0.68 states per eV and atom at the Fermi level.", "The resistivity times λ is 18.2 × 10⁻¹⁶ Ω m² in the ab plane and 23.5 along c, with a harmonic mean of 19.7."]}, "run_times": {"this_property": ["r²SCAN single point with band energies, 5 runs (17 atoms, 144 k-points): from 17 s (bands at 36 k-points) to 87 s (bands at 320 k-points) on 16 vCPUs (AMD EPYC), summing to 3.8 min.", "BoltzTraP2, band interpolation and Boltzmann transport, 3 runs (17 atoms, 8 bands): from 2 s (184 irreducible k-points) to 3 s (80 irreducible k-points) on 4 vCPUs (AMD EPYC), summing to 8 s.", "Together these used 61 vCPU-minutes."]}}